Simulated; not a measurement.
{"formula": "Y3Cu4In7", "space_group": "C2/m", "property": "Bader charges", "method": {"name": "r²SCAN, with Bader's analysis of the density", "program": "our DFT code", "known_error": "In our tests on over 100 crystals, our DFT code's and VASP's mean charges of an element differed by 0.01 e in the median, and by about 0.3 e at most, in perchlorates, where our DFT code's match a calculation with all the electrons."}, "notes": ["Sites are numbered by element in the order of the structure's list, and are given only where an element's atoms differ by 0.05 e or more.", "A Bader charge is not an oxidation state: in a salt it's usually smaller, and in an alloy it also counts how the atoms share the space.", "Our own script averages the atoms' charges, and gives any maximum of the density on a bond between two like atoms of a non-metal or metalloid to those atoms.", "Electrons between the atoms, as in an electride, count as an atom's unless the density has a maximum there."], "values": {"mean_charges_e": {"Y": 1.62, "Cu": -0.5, "In": -0.41}, "charges_of_unlike_sites_e": {"Cu1": -0.6, "Cu2": -0.39, "In1": -0.32, "In2": -0.33, "In3": -0.35, "In4": -0.59}, "mean_basin_volumes_Å3": {"Y": 17.2, "Cu": 17.8, "In": 24.5}}, "structure": {"cell": {"a": 16.519, "b": 4.431, "c": 10.25, "beta": 128.31}, "sites": [["Y", "2a", 0, 0, 0], ["Y", "4i", 0.3061, 0, 0.3212], ["Cu", "4i", 0.3456, 0, 0.7044], ["Cu", "4i", 0.5021, 0, 0.3022], ["In", "2c", 0, 0, 0.5], ["In", "4i", 0.1399, 0, 0.858], ["In", "4i", 0.1427, 0, 0.4111], ["In", "4i", 0.3515, 0, 0.9595]], "relaxed_in": "r²SCAN", "starting_structure": "a guess, made by putting other elements into another crystal's structure, and relaxing or resizing it with learned potentials"}, "ground_state": {"method": "r²SCAN", "program": "our DFT code", "energy_above_hull_meV_per_atom": 68, "magnetic_order": "none"}, "run_times": {"this_property": ["Our DFT code, r²SCAN single point with Bader charges (14 atoms, 288 k-points): 14 s on 16 vCPUs (AMD EPYC)."]}}